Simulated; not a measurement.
{"what": "One F atom of 5 eV hits bare TiN(100), along the normal, as an ion from a plasma would", "aimed_at": "point 1 of an evenly scattered sequence", "series": "Other records change one of the energy, the projectile, the angle, the aim and the surface.", "method": "Born–Oppenheimer dynamics on r²SCAN forces from plane-wave PAW DFT in VASP, at a cutoff of 400 eV, with the PAW files Ti_sv_GW, N_GW_new and F_GW_new, the Γ point, Gaussian smearing of 0.2 eV and no dipole correction. Our script moved the atoms by velocity Verlet, with a varying time step. The slab was relaxed in r²SCAN, to forces of 0.03 eV/Å, and starts at rest, with no thermal or zero-point motion. The F arrives as a neutral atom with 5 eV far from the surface, and stands for an ion that has been neutralised on its way in. It starts 1.0 Å beyond a bond's length, without spin, which the metal would soon quench, and at the speed that gives the total energy of the spin-polarised atom far away. The atoms at the slab's back are on weak springs, with friction and a mass of at least 16 daltons, so that they take up the shock as a deep solid would. Atoms over 5.3 Å to the side of the first contact have a weaker friction, which takes up what would have spread sideways, unless the projectile has touched them or they're off their sites. Spin-polarised states are tried as atoms come loose, but only for H and for those with two or more unpaired electrons when free, and not always for fast ones, which can be taken out from 1 Å beyond a bond's length. If a trial's state is lower, and the atom or group that gains the moment is loose, that gets the difference back as motion, having been pulled back by too high a state. Otherwise the difference is lost. Whatever comes clear of the slab is taken out of the cell, and its energy is corrected for the rest of its way by calculating it and the slab apart. The run ends 60 fs after the last atom had 1 eV or was on its way out, or at a limit of time or steps. It goes on for up to 510 fs after the hardest collision while a halogen, or a projectile heavier than He, is driven in and most of the energy is potential, since it may then rebound. If a bond has changed, an atom other than H is over 2 Å from its place, or the slab has gained or lost an atom, it's then relaxed with its back held, which is a sudden quench.", "surface": "The slab was cut from the bulk crystal, with 4 atomic layers. The lowest 2 are held at the bulk's places. For this impact it was repeated sideways, to 2.5 times the area and thickened by 2.1 Å of its crystal. The cell is Ti₁₀₀N₁₀₀, over 178 Å², and 8.5 Å thick. Here only 40 atoms count as its back, and the rest are free.", "known_errors": "This is one trajectory, and no yield or mean. The first collision changes smoothly with the aim and the energy, but what leaves and what damage stays can change wholly with a shift of a few tenths of an Å, as a real surface's vibrations would bring. The surface is undamaged, where one under a plasma is soon disordered. The electrons stay in their ground state, so an ion's neutralisation energy and any heating of the electrons are left out. Along the part of its path that lies no more than 1 Å outside the slab, Lindhard and Scharff's formula puts the projectile's loss to them at 0.1 eV (2% of its energy), which is only a rough guide for so slow an atom. The usual cells' sizes and frictions were tested with the learned potential NEP89 and a ZBL repulsion, on 780 impacts of Ar at 25 to 75 eV on 13 surfaces, against cells of about 800 to 1,500 atoms, which for the amorphous ones were wider but no deeper. The projectile's fate was the same in 97%, and the energy that it kept differed by a mean 0.4% of the impact's. Where either cell lost an atom off its top, both lost as many in about 70%. The counts of broken bonds differed by 28% of their mean. This sort of impact hasn't been checked against measurements.", "doubts": ["Some of these results are doubtful; see the notes after them."], "depths": "Depths count down from the host's top, which is the highest atom of its own elements in the slab at rest, outside any loose molecule, and are negative above that. Bonds are judged by distance.", "first_atoms_near_the_line_of_flight_in_r²SCAN": [{"atom": "N", "depth_Å": 0.0, "off_the_line_by_Å": 1.08, "bonded_to": "5 Ti", "its_shortest_bond_Å": 2.12, "Bader_charge_e": -1.77}, {"atom": "Ti", "depth_Å": 0.18, "off_the_line_by_Å": 1.12, "bonded_to": "5 N", "its_shortest_bond_Å": 1.99, "Bader_charge_e": 1.83}, {"atom": "Ti", "depth_Å": 2.18, "off_the_line_by_Å": 1.08, "bonded_to": "6 N", "its_shortest_bond_Å": 2.11, "Bader_charge_e": 1.76}, {"atom": "N", "depth_Å": 2.16, "off_the_line_by_Å": 1.12, "bonded_to": "6 Ti", "its_shortest_bond_Å": 1.99, "Bader_charge_e": -1.83}], "outcome_in_r²SCAN": "The F stays, and once relaxed lies 2.0 Å above the host's top, bonded to 1 Ti (1.83 Å). Nothing leaves within 310 fs. Once relaxed, the slab's remaining atoms are within 0.4 Å of their places, and no bond between them is broken or new.", "the_trajectory_in_r²SCAN": {"fs": 310, "steps": 143, "the_projectile's_greatest_depth_Å": -0.85, "its_closest_approaches_Å": {"N": 1.83, "Ti": 1.43}, "greatest_kinetic_energy_of_one_of_the_slab's_atoms_eV": {"Ti": {"in_the_trajectory": 2.63, "from_a_head-on_collision_of_two_free_atoms": 4.07}, "N": {"in_the_trajectory": 1.61, "from_a_head-on_collision_of_two_free_atoms": 4.89}}, "where_the_energy_is_at_the_end_eV": {"the_motion_of_all_that_left": 0.0, "the_motion_of_all_that_stayed": 3.61, "potential_energy": -1.62, "taken_up_by_friction": 2.91, "lost_by_the_total's_error": 0.1}, "some_steps": {"columns": ["fs", "the projectile's depth, Å", "its kinetic energy, eV", "its nearest atom, Å", "the slab's kinetic energy, eV", "the potential energy, eV"], "rows": [[1.0, -2.71, 7.99, "N 2.92", 0.0, -2.98], [7.9, -2.08, 8.58, "N 2.37", 0.11, -3.68], [14.7, -1.45, 7.94, "Ti 1.91", 0.51, -3.47], [23.2, -0.88, 1.02, "Ti 1.43", 2.07, 1.96], [26.2, -0.85, 1.02, "Ti 1.51", 3.35, 0.6], [39.0, -1.15, 2.69, "Ti 1.99", 2.9, -0.58], [50.8, -1.52, 3.04, "Ti 1.96", 2.61, -0.64], [62.0, -1.85, 3.22, "Ti 2.01", 2.48, -0.69], [86.3, -2.21, 2.12, "Ti 2.20", 3.84, -1.03], [122.5, -1.77, 0.76, "Ti 2.09", 3.98, -0.07], [228.9, -1.57, 0.15, "Ti 1.74", 3.99, -0.79], [304.7, -1.88, 0.52, "Ti 1.77", 3.33, -1.77]]}}, "the_hardest_collision": {"about": "The step with the greatest force on the projectile, before anything had left. Its potential energy counts from the slab at rest and the projectile far away, and is a single point in each method on r²SCAN's structures. ", "fs": 23.2, "depth_Å": -0.88, "nearest_atom": "Ti", "distance_Å": 1.43, "r²SCAN_force_eV_per_Å": 26.8, "the_projectile's_kinetic_energy_eV": 1.02, "potential_energy_eV": {"r²SCAN": 1.96, "r²SCAN+rVV10": 1.85, "PBEsol": 1.45, "RPBE": 2.71}, "the_methods'_spread": "1.26 eV, which is 25% of the impact's energy", "potential_energy_in_tests_eV": {"r²SCAN with a cutoff of 600 eV": 1.86}}, "afterwards": {"about": "The slab was relaxed in r²SCAN to forces of 0.04 eV/Å, which can leave a few tenths of an eV of strain. The lasting energy is that of this slab over the untouched slab's and the free projectile's. The other methods' are single points on r²SCAN's structures. One k-point couples the damage to its periodic images, so each method's value includes -0.01 eV, by which a shifted 2×2 mesh changes r²SCAN's on the same structures.", "lasting_energy_eV (negative is downhill)": {"r²SCAN": -5.39, "r²SCAN+rVV10": -5.43, "PBEsol": -5.48, "RPBE": -5.04}, "methods_on_its_sign": "they agree", "the_projectile's_place": "-3.20 3.96 1.99"}, "starting_structure": {"about": "36 atoms at and beneath the first contact, relaxed in r²SCAN. All places are in Cartesian Å, with x and y from the aim, and z from the host's top. The line of flight crosses x = y = 0 at z = 1.98.", "cell": [[12.673, 4.224, 0.0], [-4.224, 12.673, 0.0], [0.0, 0.0, 22.5]], "atoms": ["N -1.04 -0.31 0.00", "N 1.08 1.80 0.00", "N 1.08 -2.43 0.00", "N 3.19 -0.31 0.00", "N -3.15 1.80 0.00", "N -3.15 -2.43 0.00", "N -1.04 3.91 0.00", "N -1.04 -4.54 0.00", "Ti 1.08 -0.31 -0.18", "Ti -1.04 1.80 -0.18", "Ti -1.04 -2.43 -0.18", "Ti -3.15 -0.31 -0.18", "Ti 3.19 1.80 -0.18", "Ti 3.19 -2.43 -0.18", "Ti 1.08 3.91 -0.18", "Ti 1.08 -4.54 -0.18", "N 1.08 -0.31 -2.16", "N -1.04 1.80 -2.16", "N -1.04 -2.43 -2.16", "N -3.15 -0.31 -2.16", "N 3.19 1.80 -2.16", "N 3.19 -2.43 -2.16", "N 1.08 3.91 -2.16", "Ti -1.04 -0.31 -2.18", "Ti 1.08 1.80 -2.18", "Ti 1.08 -2.43 -2.18", "Ti 3.19 -0.31 -2.18", "Ti -3.15 1.80 -2.18", "Ti -3.15 -2.43 -2.18", "Ti -1.04 3.91 -2.18", "Ti 1.08 -0.31 -4.26", "Ti -1.04 1.80 -4.26", "Ti -1.04 -2.43 -4.26", "N -1.04 -0.31 -4.28", "N 1.08 1.80 -4.28", "N 1.08 -2.43 -4.28"]}, "notes_on_the_results": {"doubts": ["The total energy fell by up to 0.11 eV (2% of the impact's energy)."]}, "run_times": ["r²SCAN relaxation in VASP, 2 runs (200 atoms): 3,911 to 8,617 s each on 32 vCPUs (AMD EPYC).", "single points of a free atom or molecule in VASP, in several spin states (r²SCAN), 2 runs (1 atoms): 80 to 84 s each on 16 vCPUs (AMD EPYC).", "a leg of a r²SCAN trajectory in VASP, 5 runs (201 atoms): 3,647 to 12,386 s each on 32 vCPUs (AMD EPYC).", "r²SCAN relaxation in VASP, after an impact (201 atoms): 4,306 s on 32 vCPUs (AMD EPYC).", "single points in VASP (r²SCAN, r²SCAN+rVV10, PBEsol, RPBE), 3 runs (200 to 201 atoms): 2,139 to 2,621 s each on 32 vCPUs (AMD EPYC).", "single points of a free atom or molecule in VASP, in several spin states (r²SCAN, r²SCAN+rVV10, PBEsol, RPBE) (1 atoms): 267 s on 16 vCPUs (AMD EPYC).", "single point in VASP (r²SCAN), 4 runs (200 to 201 atoms): 2,185 to 5,166 s each on 32 vCPUs (AMD EPYC, Intel Xeon).", "r²SCAN single point in VASP, with Bader's charges by critic2 (200 atoms): 1,158 s on 32 vCPUs (AMD EPYC)."]}